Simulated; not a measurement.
{"formula": "Fr2SeO3", "space_group": "P-3m1", "property": "band gap", "method": {"name": "HSE06, without phonons or spin–orbit coupling, but for the values that name the coupling", "program": "dft", "known_error": "In our tests on crystals other than halides to which it gave 4 to 6 eV, HSE06 missed 14 measured band gaps by 0.4 eV on average, nearly always too narrow, and 28 edges of absorption by as much, either way."}, "notes": ["HSE06's band edges were sought on its k-mesh, at points where the ground state's bands lie at or near their edges, and where its own levels pointed to a narrower gap. So a place that symmetry doesn't fix is usually taken from those bands, and is only rough.", "The change that spin–orbit coupling makes to the gap is from HSE06 made self-consistent with it.", "Coordinates of k are in the reciprocal axes of the conventional cell.", "The remaining notes are on the crystal's structure and ground state.", "Nearly all the compounds of Fr from which the hull is built are copies of like elements' compounds, so a missing competing phase is likelier than usual."], "values": {"band_gap_eV": 5.34, "gap_type": "indirect", "valence_top_at": "L", "conduction_bottom_at": "K", "least_direct_gap_eV": 5.44, "least_direct_gap_at": "near k = (0.39, 0, 0.36)", "band_gap_with_spin_orbit_eV": 5.31, "least_direct_gap_with_spin_orbit_eV": 5.4}, "structure": {"cell": {"a": 6.684, "c": 7.971}, "sites": [["Fr", "1a", 0, 0, 0], ["Fr", "1b", 0, 0, 0.5], ["Fr", "2d", "1/3", "2/3", 0.1569], ["O", "6i", 0.2008, 0.7992, 0.7701], ["Se", "2d", "1/3", "2/3", 0.6793]], "relaxed_in": "r²SCAN+rVV10", "starting_structure": "a guess, made by putting other elements into another crystal's structure, with its cell estimated from like compounds, by learned potentials and a fit to DFT's volumes"}, "ground_state": {"method": "r²SCAN+rVV10", "program": "dft", "energy_above_hull_meV_per_atom": 0, "band_gap_eV": 4.4, "band_gap_with_spin_orbit_eV": 4.37, "magnetic_order": "none"}, "run_times": {"this_property": ["HSE06 single point with band energies, 2 runs (12 atoms, 18 k-points): 15 s (bands at 5 k-points) and 28 s (bands at 2 k-points) on 16 vCPUs.", "HSE06+SOC single point with band energies (12 atoms, 18 k-points, bands at 2 k-points): 16 min on 32 vCPUs (Intel Xeon).", "Together these used 8.8 vCPU-hours."]}}